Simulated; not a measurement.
{"material": "P4₂/mnm SnO₂(100) on P-4m2 Si₃Ge(110) [diamond structure (100)]", "family": "junctions of semiconductors and insulators", "design": {"substrate": "Si3Ge", "film": "SnO2", "fit": 1}, "method": "One abrupt interface between two stoichiometric slabs in vacuum, at 0 K, with the film strained to the substrate. Indices are on the axes of each space group's standard setting. Each crystal was relaxed beforehand in r²SCAN+rVV10 in VASP. The learned potential PET-MAD ranked its faces and endings, and with D3 chose the arrangement, and but for magnetic metals and some other magnets set the film's thinning and inner displacements and each slab's far face, which DFT holds as they are. r²SCAN+rVV10 in our DFT code (PAW, 480 eV, dipole correction) relaxed up to 6 Å on each side of the interface, and the same atoms of each slab alone, for up to three pairs of endings. The values are those of the pair with the highest work of separation less the cost of its two cuts, which is the potential's less what the bare slabs gain in DFT. Band edges are those of the unstrained bulk crystals in HSE06, plus any spin–orbit shift from r²SCAN in VASP, lined up by the atoms' potentials in each slab's middle, and followed to the interface along any field there.", "check_against_measurements": {"summary": "The valence offsets were compared with published measurements on 103 pairs, whatever face was measured, and the conduction offsets on 40, many of them derived from measured gaps. They were 0.91 and 0.93 eV off (root mean square). Half of the valence offsets were within 0.38 eV, but 19 missed by over 1 eV, and the worst by 3.9 eV. Sorted afterwards, those with a face that is said to be made neutral by a partly filled plane, or with a warning of a field, did no better than predicting no change, and those with a gap of over 6 eV were about 1.2 eV off. The work and the dipole are unchecked. About a fifth of the library was added after this comparison: most of its magnets, ordered alloys and semimetals, every crystal of over 24 atoms, and those with Pr, Nd or a noble gas.", "properties": {"valence offset": {"bar": "missed, with a mean error in a change of 0.92 eV, against a bar of 0.35 and 1.76 for predicting no change", "least_change_taken_as_resolved": "0.95 eV"}, "conduction offset": {"bar": "missed, with a mean error in a change of 0.70 eV, against a bar of 0.35 and 1.42 for predicting no change", "least_change_taken_as_resolved": "0.95 eV"}}}, "warnings": ["Under this face, Si₃Ge's ordered cell has planes with unlike shares of Si and Ge, where a random alloy's are alike. So its bare levels and the values belong to this ordering and ending, and needn't be the alloy's.", "Si₃Ge is a small ordered cell, which stands for a crystal whose mixed atoms are usually disordered. Its gap and band edges may differ from a random one's by a few tenths of an eV.", "Nothing tests how far the two crystals would react in time, or whether this interface could be grown. Other faces, endings or oxygen contents can give very different values."], "caution": "Some of these results are doubtful; see the notes after them.", "substrate": {"formula": "Si3Ge", "space_group": "P-4m2", "lattice_lengths_A": [3.868, 3.868, 5.496], "face": "(110)", "cells_in_the_ending": 1, "outer_planes_before_relaxing": "Si, SiGe at 1.4 Å, Si₂ at 2.7 Å (the cut goes through a plane of Si₂, and leaves it partly filled, with Si)", "on_the_relaxed_bare_face": "each element's outermost atom lies at a depth of 0.0 Å for Si and 1.1 Å for Ge", "hse06_gap_eV": 0.82, "r2scan_rvv10_gap_without_spin_orbit_coupling_eV": 0.47, "spin_orbit_coupling_included": true, "bare_ionisation_energy_eV": 4.95, "bare_electron_affinity_eV": 4.12}, "film": {"formula": "SnO2", "space_group": "P4_2/mnm", "lattice_lengths_A": [4.752, 4.752, 3.205], "face": "(100)", "cells_in_the_ending": 1, "outer_planes_before_relaxing": "O, Sn at 0.9 Å, O at 1.8 Å, O at 2.4 Å", "on_the_relaxed_bare_face": "each element's outermost atom lies at a depth of 0.0 Å for O and 1.0 Å for Sn", "note": "The lattice lengths are the unstrained crystal's, and the bare levels the strained film's.", "hse06_gap_eV": 2.85, "r2scan_rvv10_gap_without_spin_orbit_coupling_eV": 1.75, "spin_orbit_coupling_included": true, "bare_ionisation_energy_eV": 9.06, "bare_electron_affinity_eV": 6.21}, "fit": "6 cells of SnO₂(100) on 3 of Si₃Ge(110), with [01-1] along [001], in 90.2 Å² and 264 atoms; the film is strained by +3.6% and −4.7% in the plane and +1.2% along its normal", "values": {"valence_offset_eV": -3.08, "conduction_offset_eV": -1.05, "work_of_separation_J_per_m2": 2.35, "shortest_distance_across_A": 1.62, "interface_dipole_eV": 1.04, "alignment": "a broken gap (type III), with the lower conduction edge in SnO₂ and the higher valence edge in Si₃Ge"}, "standard_errors": {"valence_offset_eV": 0.2, "conduction_offset_eV": 0.2, "interface_dipole_eV": 0.2}, "definitions": {"valence_offset_eV": "The film's valence edge less the substrate's.", "conduction_offset_eV": "The film's conduction edge less the substrate's.", "work_of_separation_J_per_m2": "The energy to part the interface into two relaxed slabs, with the film still strained.", "shortest_distance_across_A": "The shortest distance between an atom of the substrate and one of the film.", "interface_dipole_eV": "How far joining raises the film's levels against the substrate's, from where a common vacuum level puts them.", "standard_errors": "Rough allowances for tied endings, a field in a slab, charge in r²SCAN's bands or a semimetal's gap on the k-mesh. They aren't statistical, and leave out the method's own error."}, "search": ["the learned potential PET-MAD, with D3's dispersion, relaxed 32 placings, and has a work of separation of 2.32 J/m² for this one", "Si₃Ge ends, before relaxing and in one cell of its face, in Si, SiGe at 1.4 Å, Si₂ at 2.7 Å (the cut goes through a plane of Si₂, and leaves it partly filled, with Si)", "SnO₂ ends, before relaxing and in one cell of its face, in O, Sn at 0.9 Å, O at 1.8 Å, O at 2.4 Å", "Si₃Ge's indices are on its ordered cell's axes, and its (110) is the (100) face of its parent diamond structure", "the far face of Si₃Ge, away from the interface, is capped with hydrogen, which the count of atoms includes"], "other_endings": [], "bonding": "shortest distance across 1.62 Å (O–Si, the film's atom first); contacts within 1.17 times their covalent radii and 0.7 Å of both atoms' shortest: O–Si 6.7 per nm² at 1.62–1.69 Å, Sn–Ge 2.2 per nm² at 2.70–2.93 Å, Sn–Si 1.1 per nm² at 2.73 Å", "structure": {"cell_A": [[0.0, 5.496, 0.0], [-16.411, 0.0, 0.0], [0.0, 0.0, 60.48]], "symbols": "Si Ge Si Si Si Ge Si Si Si Ge Si Si Si Ge Si Si Si Ge Si Si Si Ge Si Si Si Ge Si Si Si Ge Si Si Si Ge Si Si H H H H Si Ge Si Si Si Ge Si Si Si Ge Si Si Si Ge Si Si Si Ge Si Si Si Ge Si Si Si Ge Si Si Si Ge Si Si Si Ge Si Si H H H H Si Ge Si Si Si Ge Si Si Si Ge Si Si Si Ge Si Si Si Ge Si Si Si Ge Si Si Si Ge Si Si Si Ge Si Si Si Ge Si Si H H H H O Sn O O Sn O O Sn O O Sn O O Sn O O Sn O O Sn O O Sn O O Sn O O Sn O O Sn O O Sn O O Sn O O Sn O O Sn O O Sn O O Sn O O Sn O O Sn O O Sn O O Sn O O Sn O O Sn O O Sn O O Sn O O Sn O O Sn O O Sn O O Sn O O Sn O O Sn O O Sn O O Sn O O Sn O O Sn O O Sn O O Sn O O Sn O O Sn O O Sn O O Sn O O Sn O O Sn O O Sn O O Sn O O Sn O O Sn O O Sn O", "substrate_atoms": 120, "positions_from_the_learned_potential_A": [[-6.9, 1.4, 8.64], [-11.01, 0.07, 10.0], [-8.16, 2.71, 10.06], [-9.59, 1.4, 11.37], [-6.82, 4.1, 11.37], [-8.21, 5.49, 12.73], [-10.93, 2.76, 12.75], [-6.84, 1.41, 14.11], [-9.57, 4.09, 14.12], [-10.94, 0.0, 15.48], [-8.21, 2.75, 15.48], [-9.57, 1.4, 16.85], [-6.84, 4.09, 16.85], [-8.21, 0.0, 18.21], [-10.94, 2.75, 18.21], [-6.84, 1.4, 19.58], [-9.57, 4.09, 19.58], [-10.94, 0.0, 20.95], [-8.21, 2.75, 20.95], [-9.57, 1.4, 22.32], [-6.84, 4.09, 22.32], [-8.21, 0.0, 23.68], [-10.94, 2.75, 23.68], [-6.84, 1.4, 25.05], [-9.57, 4.09, 25.05], [-10.94, 0.0, 26.42], [-8.21, 2.75, 26.42], [-9.57, 1.4, 27.84], [-6.76, 3.99, 27.77], [-8.14, 5.37, 29.08], [-10.96, 2.75, 29.27], [-6.71, 1.14, 30.49], [-9.45, 4.06, 30.6], [-9.92, 0.31, 32.34], [-8.47, 2.18, 31.58], [-6.95, 3.32, 32.88], [-7.76, 0.55, 7.77], [-6.04, 2.25, 7.76], [-10.17, 4.77, 9.02], [-8.98, 3.56, 9.15], [-1.43, 1.4, 8.64], [-5.54, 0.07, 10.0], [-2.69, 2.71, 10.06], [-4.12, 1.4, 11.37], [-1.34, 4.1, 11.37], [-2.74, 5.49, 12.73], [-5.46, 2.76, 12.75], [-1.37, 1.41, 14.11], [-4.1, 4.09, 14.12], [-5.47, 0.0, 15.48], [-2.74, 2.75, 15.48], [-4.1, 1.4, 16.85], [-1.37, 4.09, 16.85], [-2.74, 0.0, 18.21], [-5.47, 2.75, 18.21], [-1.37, 1.4, 19.58], [-4.1, 4.09, 19.58], [-5.47, 0.0, 20.95], [-2.74, 2.75, 20.95], [-4.1, 1.4, 22.32], [-1.37, 4.09, 22.32], [-2.74, 0.0, 23.68], [-5.47, 2.75, 23.68], [-1.37, 1.4, 25.05], [-4.1, 4.09, 25.05], [-5.47, 0.0, 26.42], [-2.74, 2.75, 26.42], [-4.09, 1.39, 27.8], [-1.42, 4.15, 27.79], [-2.78, 0.01, 29.24], [-5.41, 2.68, 29.24], [-1.38, 1.49, 30.51], [-4.11, 4.07, 30.71], [-5.6, 5.25, 32.18], [-2.47, 2.97, 32.0], [-0.97, 4.64, 32.86], [-2.29, 0.55, 7.77], [-0.57, 2.25, 7.76], [-4.7, 4.77, 9.02], [-3.51, 3.56, 9.15], [-12.37, 1.4, 8.64], [-0.07, 0.07, 10.0], [-13.64, 2.71, 10.06], [-15.06, 1.4, 11.37], [-12.29, 4.1, 11.37], [-13.68, 5.49, 12.73], [-16.4, 2.76, 12.75], [-12.31, 1.41, 14.11], [-15.04, 4.09, 14.12], [0.0, 0.0, 15.48], [-13.68, 2.75, 15.48], [-15.04, 1.4, 16.85], [-12.31, 4.09, 16.85], [-13.68, 0.0, 18.21], [0.0, 2.75, 18.21], [-12.31, 1.4, 19.58], [-15.04, 4.09, 19.58], [0.0, 0.0, 20.95], [-13.68, 2.75, 20.95], [-15.04, 1.4, 22.32], [-12.31, 4.09, 22.32], [-13.68, 0.0, 23.68], [0.0, 2.75, 23.68], [-12.31, 1.4, 25.05], [-15.04, 4.09, 25.05], [0.0, 0.0, 26.42], [-13.68, 2.75, 26.42], [-15.1, 1.46, 27.75], [-12.3, 4.09, 27.8], [-13.71, 0.07, 29.05], [-0.04, 2.84, 29.11], [-12.49, 1.47, 30.59], [-15.11, 4.25, 30.44], [-15.96, 0.59, 31.68], [-13.46, 3.24, 31.8], [-12.29, 5.31, 32.3], [-13.23, 0.55, 7.77], [-11.51, 2.25, 7.76], [-15.64, 4.77, 9.02], [-14.45, 3.56, 9.15], [-13.27, 5.39, 52.72], [-14.28, 1.31, 51.71], [-12.26, 1.28, 50.86], [-15.04, 0.32, 50.14], [-14.23, 4.11, 49.28], [-13.4, 2.44, 48.39], [-13.4, 5.19, 47.77], [-14.23, 1.36, 46.88], [-12.34, 1.18, 45.97], [-15.08, 0.26, 45.39], [-14.23, 4.11, 44.47], [-13.39, 2.45, 43.56], [-13.39, 5.2, 42.98], [-14.23, 1.36, 42.07], [-12.34, 1.18, 41.16], [-15.08, 0.26, 40.58], [-14.23, 4.11, 39.66], [-13.38, 2.48, 38.74], [-13.43, 5.22, 38.14], [-14.16, 1.44, 37.24], [-12.31, 1.17, 36.32], [-14.99, 0.36, 35.7], [-14.21, 4.2, 34.79], [-13.89, 2.85, 33.34], [-16.0, 1.73, 52.72], [-0.61, 3.14, 51.71], [-14.99, 3.11, 50.86], [-1.37, 2.15, 50.14], [-0.55, 0.45, 49.28], [-16.13, 4.27, 48.39], [-16.13, 1.53, 47.77], [-0.56, 3.19, 46.88], [-15.08, 3.01, 45.97], [-1.4, 2.09, 45.39], [-0.56, 0.44, 44.47], [-16.12, 4.28, 43.56], [-16.12, 1.54, 42.98], [-0.56, 3.19, 42.07], [-15.08, 3.01, 41.16], [-1.4, 2.09, 40.58], [-0.56, 0.44, 39.66], [-16.13, 4.26, 38.76], [-16.15, 1.47, 38.05], [-0.57, 3.17, 37.29], [-15.1, 3.03, 36.26], [-1.46, 2.17, 35.66], [-0.49, 0.51, 35.2], [-16.29, 4.26, 34.1], [-5.06, 5.39, 52.72], [-6.08, 1.31, 51.71], [-4.05, 1.28, 50.86], [-6.84, 0.32, 50.14], [-6.02, 4.11, 49.28], [-5.19, 2.44, 48.39], [-5.19, 5.19, 47.77], [-6.03, 1.36, 46.88], [-4.13, 1.18, 45.97], [-6.87, 0.26, 45.39], [-6.03, 4.11, 44.47], [-5.18, 2.45, 43.56], [-5.18, 5.2, 42.98], [-6.03, 1.36, 42.07], [-4.13, 1.18, 41.16], [-6.87, 0.26, 40.58], [-6.03, 4.11, 39.66], [-5.14, 2.47, 38.73], [-5.21, 5.19, 38.06], [-6.03, 1.42, 37.27], [-4.21, 1.03, 36.09], [-6.93, 0.43, 35.72], [-5.86, 4.31, 35.12], [-5.7, 2.67, 33.79], [-2.32, 3.56, 52.72], [-3.34, 4.98, 51.71], [-1.32, 4.94, 50.86], [-4.1, 3.98, 50.14], [-3.29, 2.28, 49.28], [-2.46, 0.61, 48.39], [-2.46, 3.36, 47.77], [-3.29, 5.02, 46.88], [-1.4, 4.84, 45.97], [-4.14, 3.92, 45.39], [-3.29, 2.27, 44.47], [-2.45, 0.62, 43.56], [-2.45, 3.37, 42.98], [-3.29, 5.02, 42.07], [-1.4, 4.84, 41.16], [-4.14, 3.92, 40.58], [-3.29, 2.27, 39.66], [-2.47, 0.62, 38.73], [-2.47, 3.33, 38.14], [-3.3, 4.99, 37.27], [-1.38, 4.87, 36.52], [-3.99, 3.82, 35.68], [-3.38, 2.14, 34.53], [-1.94, 0.15, 33.8], [-7.79, 1.73, 52.72], [-8.81, 3.14, 51.71], [-6.79, 3.11, 50.86], [-9.57, 2.15, 50.14], [-8.76, 0.45, 49.28], [-7.93, 4.27, 48.39], [-7.93, 1.53, 47.77], [-8.76, 3.19, 46.88], [-6.87, 3.01, 45.97], [-9.61, 2.09, 45.39], [-8.76, 0.44, 44.47], [-7.92, 4.28, 43.56], [-7.92, 1.54, 42.98], [-8.76, 3.19, 42.07], [-6.87, 3.01, 41.16], [-9.61, 2.09, 40.58], [-8.76, 0.44, 39.66], [-7.93, 4.29, 38.74], [-7.9, 1.53, 38.17], [-8.77, 3.16, 37.27], [-6.77, 3.15, 36.51], [-9.51, 2.01, 35.76], [-8.8, 0.31, 34.81], [-7.75, 4.02, 34.16], [-10.53, 3.56, 52.72], [-11.55, 4.98, 51.71], [-9.52, 4.94, 50.86], [-12.31, 3.98, 50.14], [-11.49, 2.28, 49.28], [-10.66, 0.61, 48.39], [-10.66, 3.36, 47.77], [-11.5, 5.02, 46.88], [-9.61, 4.84, 45.97], [-12.34, 3.92, 45.39], [-11.5, 2.27, 44.47], [-10.65, 0.62, 43.56], [-10.65, 3.37, 42.98], [-11.5, 5.02, 42.07], [-9.61, 4.84, 41.16], [-12.34, 3.92, 40.58], [-11.5, 2.27, 39.66], [-10.65, 0.62, 38.72], [-10.68, 3.35, 38.14], [-11.54, 5.0, 37.26], [-9.68, 4.74, 36.27], [-12.43, 3.86, 35.77], [-11.43, 2.29, 34.77], [-13.14, 0.07, 33.64]], "relaxed_positions_A": [[-6.9, 1.4, 8.64], [-11.01, 0.07, 10.0], [-8.16, 2.71, 10.06], [-9.59, 1.4, 11.37], [-6.82, 4.1, 11.37], [-8.21, 5.49, 12.73], [-10.93, 2.76, 12.75], [-6.84, 1.41, 14.11], [-9.57, 4.09, 14.12], [-10.94, 0.0, 15.48], [-8.21, 2.75, 15.48], [-9.57, 1.4, 16.85], [-6.84, 4.09, 16.85], [-8.21, 0.0, 18.21], [-10.94, 2.75, 18.21], [-6.84, 1.4, 19.58], [-9.57, 4.09, 19.58], [-10.94, 0.0, 20.95], [-8.21, 2.75, 20.95], [-9.57, 1.4, 22.32], [-6.84, 4.09, 22.32], [-8.21, 0.0, 23.68], [-10.94, 2.75, 23.68], [-6.84, 1.4, 25.05], [-9.57, 4.09, 25.05], [-10.94, 0.0, 26.42], [-8.21, 2.75, 26.42], [-9.56, 1.4, 27.82], [-6.76, 3.99, 27.76], [-8.15, 5.36, 29.05], [-10.95, 2.76, 29.24], [-6.76, 1.15, 30.47], [-9.45, 4.05, 30.56], [-9.92, 0.28, 32.29], [-8.52, 2.16, 31.56], [-7.04, 3.21, 32.92], [-7.76, 0.55, 7.77], [-6.04, 2.25, 7.76], [-10.17, 4.77, 9.02], [-8.98, 3.56, 9.15], [-1.43, 1.4, 8.64], [-5.54, 0.07, 10.0], [-2.69, 2.71, 10.06], [-4.12, 1.4, 11.37], [-1.34, 4.1, 11.37], [-2.74, 5.49, 12.73], [-5.46, 2.76, 12.75], [-1.37, 1.41, 14.11], [-4.1, 4.09, 14.12], [-5.47, 0.0, 15.48], [-2.74, 2.75, 15.48], [-4.1, 1.4, 16.85], [-1.37, 4.09, 16.85], [-2.74, 0.0, 18.21], [-5.47, 2.75, 18.21], [-1.37, 1.4, 19.58], [-4.1, 4.09, 19.58], [-5.47, 0.0, 20.95], [-2.74, 2.75, 20.95], [-4.1, 1.4, 22.32], [-1.37, 4.09, 22.32], [-2.74, 0.0, 23.68], [-5.47, 2.75, 23.68], [-1.37, 1.4, 25.05], [-4.1, 4.09, 25.05], [-5.47, 0.0, 26.42], [-2.74, 2.75, 26.42], [-4.09, 1.38, 27.81], [-1.41, 4.15, 27.79], [-2.76, -0.0, 29.24], [-5.42, 2.68, 29.24], [-1.36, 1.47, 30.52], [-4.12, 4.06, 30.69], [-5.77, 5.09, 32.05], [-2.52, 2.89, 31.97], [-1.09, 4.5, 32.89], [-2.29, 0.55, 7.77], [-0.57, 2.25, 7.76], [-4.7, 4.77, 9.02], [-3.51, 3.56, 9.15], [-12.37, 1.4, 8.64], [-0.07, 0.07, 10.0], [-13.64, 2.71, 10.06], [-15.06, 1.4, 11.37], [-12.29, 4.1, 11.37], [-13.68, 5.49, 12.73], [-16.4, 2.76, 12.75], [-12.31, 1.41, 14.11], [-15.04, 4.09, 14.12], [0.0, 0.0, 15.48], [-13.68, 2.75, 15.48], [-15.04, 1.4, 16.85], [-12.31, 4.09, 16.85], [-13.68, 0.0, 18.21], [0.0, 2.75, 18.21], [-12.31, 1.4, 19.58], [-15.04, 4.09, 19.58], [0.0, 0.0, 20.95], [-13.68, 2.75, 20.95], [-15.04, 1.4, 22.32], [-12.31, 4.09, 22.32], [-13.68, 0.0, 23.68], [0.0, 2.75, 23.68], [-12.31, 1.4, 25.05], [-15.04, 4.09, 25.05], [0.0, 0.0, 26.42], [-13.68, 2.75, 26.42], [-15.12, 1.48, 27.77], [-12.31, 4.1, 27.8], [-13.73, 0.08, 29.06], [-0.04, 2.87, 29.17], [-12.47, 1.47, 30.54], [-15.09, 4.29, 30.52], [-16.08, 0.54, 31.85], [-13.42, 3.23, 31.78], [-12.28, 5.31, 32.24], [-13.23, 0.55, 7.77], [-11.51, 2.25, 7.76], [-15.64, 4.77, 9.02], [-14.45, 3.56, 9.15], [-13.2, 5.46, 52.58], [-14.21, 1.38, 51.57], [-12.19, 1.35, 50.72], [-14.97, 0.39, 50.0], [-14.16, 4.18, 49.14], [-13.33, 2.51, 48.25], [-13.33, 5.26, 47.63], [-14.16, 1.43, 46.74], [-12.27, 1.25, 45.83], [-15.01, 0.33, 45.25], [-14.16, 4.18, 44.33], [-13.32, 2.53, 43.42], [-13.32, 5.27, 42.84], [-14.16, 1.43, 41.93], [-12.27, 1.25, 41.02], [-15.01, 0.33, 40.44], [-14.16, 4.18, 39.52], [-13.32, 2.53, 38.63], [-13.35, 5.28, 38.03], [-14.13, 1.47, 37.13], [-12.27, 1.23, 36.21], [-14.99, 0.35, 35.66], [-14.2, 4.23, 34.7], [-13.84, 2.83, 33.32], [-15.93, 1.8, 52.58], [-0.54, 3.22, 51.57], [-14.92, 3.19, 50.72], [-1.3, 2.22, 50.0], [-0.49, 0.52, 49.14], [-16.06, 4.35, 48.25], [-16.06, 1.6, 47.63], [-0.49, 3.26, 46.74], [-15.01, 3.08, 45.83], [-1.33, 2.16, 45.25], [-0.49, 0.51, 44.33], [-16.06, 4.36, 43.42], [-16.05, 1.61, 42.84], [-0.49, 3.26, 41.93], [-15.01, 3.08, 41.02], [-1.33, 2.16, 40.44], [-0.49, 0.51, 39.52], [-16.06, 4.34, 38.63], [-16.08, 1.6, 37.98], [-0.5, 3.27, 37.11], [-15.03, 3.06, 36.17], [-1.45, 2.2, 35.55], [-0.42, 0.61, 34.88], [-16.34, 4.12, 34.06], [-4.99, 5.46, 52.58], [-6.01, 1.38, 51.57], [-3.98, 1.35, 50.72], [-6.77, 0.39, 50.0], [-5.96, 4.18, 49.14], [-5.12, 2.51, 48.25], [-5.12, 5.26, 47.63], [-5.96, 1.43, 46.74], [-4.07, 1.25, 45.83], [-6.8, 0.33, 45.25], [-5.96, 4.18, 44.33], [-5.12, 2.53, 43.42], [-5.11, 5.27, 42.84], [-5.96, 1.43, 41.93], [-4.07, 1.25, 41.02], [-6.8, 0.33, 40.44], [-5.96, 4.18, 39.52], [-5.08, 2.53, 38.63], [-5.11, 5.28, 37.98], [-5.96, 1.49, 37.14], [-4.16, 1.08, 35.99], [-6.89, 0.47, 35.65], [-5.78, 4.42, 34.91], [-5.73, 2.59, 33.74], [-2.26, 3.63, 52.58], [-3.27, 5.05, 51.57], [-1.25, 5.02, 50.72], [-4.03, 4.05, 50.0], [-3.22, 2.35, 49.14], [-2.39, 0.68, 48.25], [-2.39, 3.43, 47.63], [-3.22, 5.09, 46.74], [-1.33, 4.91, 45.83], [-4.07, 4.0, 45.25], [-3.22, 2.35, 44.33], [-2.38, 0.69, 43.42], [-2.38, 3.44, 42.84], [-3.22, 5.09, 41.93], [-1.33, 4.91, 41.02], [-4.07, 4.0, 40.44], [-3.22, 2.35, 39.52], [-2.41, 0.69, 38.62], [-2.39, 3.41, 38.02], [-3.2, 5.07, 37.12], [-1.27, 5.01, 36.37], [-3.95, 3.85, 35.6], [-3.35, 2.19, 34.47], [-2.09, 0.01, 33.78], [-7.73, 1.8, 52.58], [-8.74, 3.22, 51.57], [-6.72, 3.19, 50.72], [-9.5, 2.22, 50.0], [-8.69, 0.52, 49.14], [-7.86, 4.35, 48.25], [-7.86, 1.6, 47.63], [-8.69, 3.26, 46.74], [-6.8, 3.08, 45.83], [-9.54, 2.16, 45.25], [-8.69, 0.51, 44.33], [-7.85, 4.36, 43.42], [-7.85, 1.61, 42.84], [-8.69, 3.26, 41.93], [-6.8, 3.08, 41.02], [-9.54, 2.16, 40.44], [-8.69, 0.51, 39.52], [-7.87, 4.36, 38.63], [-7.83, 1.62, 38.06], [-8.67, 3.24, 37.11], [-6.67, 3.24, 36.39], [-9.49, 2.06, 35.67], [-8.72, 0.38, 34.7], [-7.79, 3.99, 34.16], [-10.46, 3.63, 52.58], [-11.48, 5.05, 51.57], [-9.45, 5.02, 50.72], [-12.24, 4.05, 50.0], [-11.43, 2.35, 49.14], [-10.59, 0.68, 48.25], [-10.59, 3.43, 47.63], [-11.43, 5.09, 46.74], [-9.54, 4.91, 45.83], [-12.27, 4.0, 45.25], [-11.43, 2.35, 44.33], [-10.59, 0.69, 43.42], [-10.58, 3.44, 42.84], [-11.43, 5.09, 41.93], [-9.54, 4.91, 41.02], [-12.27, 4.0, 40.44], [-11.43, 2.35, 39.52], [-10.6, 0.68, 38.61], [-10.59, 3.42, 38.03], [-11.47, 5.06, 37.13], [-9.62, 4.82, 36.16], [-12.37, 3.92, 35.66], [-11.4, 2.35, 34.67], [-13.2, 0.12, 33.54]], "largest_force_eV_per_A": 0.131}, "notes_on_the_results": {"warnings": ["Si₃Ge's bare levels, and so the dipole, are those of its partly filled plane, and may be far from a real surface's. So may the line-up, where the crystals hardly bond.", "The slab of SnO₂ carries a field, by which its levels are put 0.14 eV lower at the interface than in its middle. The values are less sure for that.", "In r²SCAN's narrower gaps the two crystals' bands overlap, so charge that passes between them may make the offsets too small.", "The joined cell has rearranged, moving an atom of Si in Si₃Ge by 1.6 Å and an atom of O in SnO₂ by 2.7 Å, and another search could end elsewhere.", "The crystals have begun to react or mix, and the values include that. These atoms have lost at least half of their shortest bonds to their own crystal, and are bonded to the other: 2 O of SnO₂ (from Sn to Si).", "Alone, the slab of Si₃Ge has rearranged, moving an atom of Si by 1.9 Å. Its bare levels are that slab's, and the work is measured against it."]}, "run_times": ["structure search with the learned potential PET-MAD and D3 (264 atoms): 663 s on 16 vCPUs (AMD EPYC).", "r²SCAN+rVV10 potentials and edges of a bulk crystal in our DFT code, 2 runs (4 to 6 atoms): 4 to 6 s each on 16 vCPUs (AMD EPYC, Intel Xeon).", "HSE06 band edges of a bulk crystal in our DFT code, 2 runs (4 to 6 atoms): 5 to 7 s each on 16 vCPUs (AMD EPYC).", "r²SCAN+rVV10 relaxation of a slab in our DFT code (264 atoms): 3,190 s on 60 vCPUs (AMD EPYC).", "r²SCAN+rVV10 single point of a slab in our DFT code (264 atoms): 278 s on 60 vCPUs (Intel Xeon).", "r²SCAN+rVV10 relaxation of a slab in our DFT code, 2 runs (120 to 144 atoms): 216 to 252 s each on 16 vCPUs (AMD EPYC).", "r²SCAN+rVV10 single point of a slab in our DFT code, 2 runs (120 to 144 atoms): 51 to 84 s each on 16 vCPUs (AMD EPYC)."]}